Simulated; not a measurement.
{"property": "how strain changes a point defect's energies", "host": "zinc-blende BAs", "formula": "BAs", "defect": "Si on a site of B paired with Si on a site of B", "symbol": "Si_B–Si_B", "method": "Plane-wave PAW DFT, in a supercell of 256 sites with one k-point away from Γ, Gaussian smearing of 0.01 eV and no symmetry, at 0 K and without vibrations, dispersion or spin–orbit coupling. Each charge starts from its own lowest site, structure and spin, which a search of many sites, rebonded shapes and random moves had found in r²SCAN and HSE06, without strain and with an older build. HSE06 relaxed the atoms to 0.005 eV/Å without strain, and to 0.01 at each strain of the series. DD-r²SCAN and r²SCAN each moved the atoms again, without strain. Each method has its own lattice and elastic constants, and its cutoff's middle is 390 eV in HSE06, 450 eV in DD-r²SCAN and 450 eV in r²SCAN. DD-r²SCAN is a dielectric-dependent global hybrid on r²SCAN, whose 10.7% of exact exchange is the inverse of r²SCAN's optical permittivity. G₀W₀ gives only the slope of the host's gap, on r²SCAN's orbitals and lattice and among 6×6×6 k-points. Each relaxed cell was searched for lower electronic states, with an open shell's net spin held. A strained one starts from the unstrained structure and magnetic order, so another form may come lower under strain. Dipoles come from the stress less the perfect supercell's, averaged over the defect's own symmetry. Charged formation energies have Kumagai and Oba's correction, with r²SCAN's static permittivity and its slope in the strain. Their dipoles take the band edge's own slope, in place of the program's estimated offset.", "known_error": "Against measurements, and as a share of their mean size, HSE06 missed the volumes of 12 dopants in Si, Ge, GaAs and diamond by 20% on average, the pressure shifts of 16 levels in Si, Ge, GaAs and InP by 19%, and the traceless dipoles of 6 defects in Si and diamond by 26%, with every clear sign right. Most of those levels' shifts are largely the band's own. No other host was checked, and so no oxide or nitride.", "definitions": "Strain and stress are positive in tension. The conventional cell's a lies along x and its b in the plane of x and y, and tensors are listed as xx, yy, zz, yz, xz and xy. The elastic dipole is minus the formation energy's slope in the strain, with the atoms' chemical potentials fixed. The relaxation volume is that energy's slope in the pressure, where 1 Å³ is 6.24 meV/GPa. It's the crystal's change of volume at a fixed number of sites. An atom's listed neighbours are only its nearest, and may leave out bonds that are over about a tenth longer. A charged defect's values depend on where its electrons go, and have the Fermi level tied to the valence band's top unless they name the conduction band. Where a strain splits either edge, dipoles and slopes take its mean, while the series takes the highest valence state and the lowest conduction one. Under biaxial strain the crystal is a film on the named plane with a free face, and under uniaxial stress a bar along the named direction with free sides, both by linear elasticity. Slopes are for the printed orientation under each equivalent plane or direction. The series takes at each sign the one that lowers the energy most, as if the defect could turn. Each charge is oriented and turned by itself, so the difference of two charges' printed slopes needn't be a level's.", "notes": ["At the charge +2: In the search this pair lay above its separated parts at every Fermi level, so it isn't bound, and would last only while they can't move.", "At the charge +1: In the search this pair lay above its separated parts at every Fermi level, so it isn't bound, and would last only while they can't move."], "host_crystal": {"space_group": "F-43m", "a_b_c_Å": {"HSE06": [4.771, 4.771, 4.771], "DD-r²SCAN": [4.773, 4.773, 4.773], "r²SCAN": [4.785, 4.785, 4.785]}, "volume_per_atom_Å3": {"HSE06": 13.58, "DD-r²SCAN": 13.6, "r²SCAN": 13.69}, "bulk_modulus_GPa": {"HSE06": 146, "DD-r²SCAN": 145, "r²SCAN": 140}, "elastic_constants_in_HSE06_GPa": {"C11": 296, "C12": 71, "C44": 160}, "band_gap_eV": {"HSE06": 1.82, "DD-r²SCAN": 1.87, "r²SCAN": 1.38}, "gap_under_pressure_meV_per_GPa": {"HSE06": -6.7, "DD-r²SCAN": -6.5, "r²SCAN": -7.0, "G₀W₀": -5.5}, "dipole_to_add_per_unit_charge_for_the_conduction_band_in_HSE06_eV": [-1.0, -1.0, -1.0, 0.0, 0.0, 0.0]}, "states": [{"charge": 2, "net_spin_μB": 0, "structure_in_HSE06": {"point_group_within_0.04_Å": "mm2", "in_words": "One Si has 4 As at 2.27 to 2.28 Å, and lies on a site of B, which in the perfect crystal has 4 neighbours at a mean 2.07 Å. A second has the same distances.", "nearest_atoms_Å": ["Si 0.00 -1.23 -1.23", "Si 0.00 1.23 1.23", "As -1.30 2.52 -0.13", "As 1.47 0.00 0.00", "As 1.34 -2.52 -2.52", "As -1.30 0.13 -2.52", "As 1.34 2.52 2.52", "As -1.30 -0.13 2.52", "As -1.30 -2.52 0.13"]}, "Bader_charges_and_volumes_in_HSE06": "Si +1.91 e and 9.0 Å³; Si +1.91 e and 9.0 Å³; the perfect host's As -0.20 e and 18.5 Å³; the perfect host's B +0.20 e and 8.7 Å³", "elastic_dipole_eV": {"HSE06": [26.2, 25.4, 25.4, -0.8, 0.0, 0.0], "DD-r²SCAN": [26.2, 25.4, 25.4, -0.8, 0.0, 0.0], "r²SCAN": [25.7, 24.9, 24.9, -0.8, 0.0, 0.0]}, "relaxation_volume_Å3": {"HSE06": 28.2, "DD-r²SCAN": 28.4, "r²SCAN": 28.7}, "relaxation_volume_with_the_Fermi_level_at_the_conduction_band_Å3": {"HSE06": 26.1, "DD-r²SCAN": 26.3, "r²SCAN": 26.5}, "slopes_of_the_formation_energy": {"meV_per_%_of_biaxial_strain": {"(0 0 1), (0 1 0)": {"HSE06": -395, "DD-r²SCAN": -399, "r²SCAN": -392}, "(1 0 0)": {"HSE06": -382, "DD-r²SCAN": -387, "r²SCAN": -380}}, "meV_per_%_of_strain_under_uniaxial_stress": {"[1 1 0], [1 -1 0], [1 0 -1], [1 0 1]": {"HSE06": -194, "DD-r²SCAN": -196, "r²SCAN": -193}, "[0 1 1]": {"HSE06": -179, "DD-r²SCAN": -182, "r²SCAN": -179}, "[0 1 -1]": {"HSE06": -196, "DD-r²SCAN": -199, "r²SCAN": -195}}}}, {"charge": 1, "net_spin_μB": 1, "structure_in_HSE06": {"point_group_within_0.04_Å": "mm2", "in_words": "One Si has 4 As at 2.26 to 2.32 Å, and lies on a site of B, which in the perfect crystal has 4 neighbours at a mean 2.07 Å. A second has the same distances. The host's other largest moves are As by 0.35 Å. The largest moments, in μB, are 0.11 on Si and 0.11 on Si.", "nearest_atoms_Å": ["Si -1.14 0.00 1.14", "Si 1.14 0.00 -1.14", "As -0.14 1.27 -2.52", "As 0.13 1.27 2.52", "As 0.00 -1.59 0.00", "As -2.52 1.27 -0.13", "As 2.52 1.27 0.14", "As 2.48 -1.33 -2.48", "As -2.48 -1.33 2.48"]}, "Bader_charges_and_volumes_in_HSE06": "Si +1.83 e and 9.3 Å³; Si +1.83 e and 9.3 Å³", "elastic_dipole_eV": {"HSE06": [23.2, 26.6, 23.2, 0.0, 3.0, 0.0], "DD-r²SCAN": [23.1, 26.8, 23.1, 0.0, 3.3, 0.0], "r²SCAN": [22.8, 26.1, 22.8, 0.0, 3.0, 0.0]}, "relaxation_volume_Å3": {"HSE06": 26.8, "DD-r²SCAN": 26.9, "r²SCAN": 27.3}, "relaxation_volume_with_the_Fermi_level_at_the_conduction_band_Å3": {"HSE06": 25.7, "DD-r²SCAN": 25.9, "r²SCAN": 26.1}, "slopes_of_the_formation_energy": {"meV_per_%_of_biaxial_strain": {"(0 0 1), (1 0 0)": {"HSE06": -388, "DD-r²SCAN": -393, "r²SCAN": -385}, "(0 1 0)": {"HSE06": -337, "DD-r²SCAN": -339, "r²SCAN": -336}}, "meV_per_%_of_strain_under_uniaxial_stress": {"[1 1 0], [1 -1 0], [0 1 1], [0 1 -1]": {"HSE06": -190, "DD-r²SCAN": -193, "r²SCAN": -189}, "[1 0 -1]": {"HSE06": -135, "DD-r²SCAN": -133, "r²SCAN": -134}, "[1 0 1]": {"HSE06": -196, "DD-r²SCAN": -201, "r²SCAN": -196}}}}, {"charge": 0, "net_spin_μB": 0, "structure_in_HSE06": {"point_group_within_0.04_Å": "mm2", "in_words": "One Si has 3 As at 2.27 Å, 1 Si at 2.50 Å and 1 As at 2.51 Å, and lies 0.46 Å from a site of B, which in the perfect crystal has 4 neighbours at a mean 2.07 Å. A second has the same distances. The host's other largest moves are As by 0.57 Å.", "nearest_atoms_Å": ["Si 0.89 0.89 0.00", "Si -0.89 -0.89 0.00", "As 0.14 -2.52 -1.20", "As 2.52 -0.14 -1.20", "As -2.52 0.14 -1.20", "As -0.14 2.52 -1.20", "As 0.00 0.00 1.90", "As 2.39 2.39 1.32", "As -2.39 -2.39 1.32"]}, "Bader_charges_and_volumes_in_HSE06": "Si +1.51 e and 10.0 Å³; Si +1.51 e and 10.0 Å³", "elastic_dipole_eV": {"HSE06": [20.7, 20.7, 28.5, 0.0, 0.0, -5.9], "DD-r²SCAN": [20.7, 20.7, 28.9, 0.0, 0.0, -5.9], "r²SCAN": [20.3, 20.3, 28.2, 0.0, 0.0, -5.8]}, "relaxation_volume_Å3": {"HSE06": 25.7, "DD-r²SCAN": 25.9, "r²SCAN": 26.1}, "slopes_of_the_formation_energy": {"meV_per_%_of_biaxial_strain": {"(0 0 1)": {"HSE06": -279, "DD-r²SCAN": -281, "r²SCAN": -276}, "(0 1 0), (1 0 0)": {"HSE06": -394, "DD-r²SCAN": -401, "r²SCAN": -392}}, "meV_per_%_of_strain_under_uniaxial_stress": {"[1 1 0]": {"HSE06": -77, "DD-r²SCAN": -78, "r²SCAN": -76}, "[1 -1 0]": {"HSE06": -197, "DD-r²SCAN": -198, "r²SCAN": -195}, "[1 0 -1], [0 1 1], [0 1 -1], [1 0 1]": {"HSE06": -193, "DD-r²SCAN": -197, "r²SCAN": -193}}}}], "levels": [{"transition": "(+2/+1)", "above_the_valence_band_eV": {"HSE06": 1.43, "DD-r²SCAN": 1.39, "r²SCAN": 1.06}, "growth_of_its_distance_from_the_valence_band_meV_per_GPa": {"HSE06": -9, "DD-r²SCAN": -9, "r²SCAN": -9}, "growth_of_its_distance_from_the_conduction_band_meV_per_GPa": {"HSE06": 2, "DD-r²SCAN": 2, "r²SCAN": 2}}, {"transition": "(+1/0)", "above_the_valence_band_eV": {"HSE06": 1.46, "DD-r²SCAN": 1.47, "r²SCAN": 1.17}, "growth_of_its_distance_from_the_valence_band_meV_per_GPa": {"HSE06": -7, "DD-r²SCAN": -6, "r²SCAN": -7}, "growth_of_its_distance_from_the_conduction_band_meV_per_GPa": {"HSE06": 0, "DD-r²SCAN": 0, "r²SCAN": 0}}], "agreement_of_the_methods": "Each of the defect's volumes and slopes has 3 methods. Of the 22 that aren't close to zero, they agree on every sign, and their range is a median 2% of the largest size. They agree on the order of the charges' volumes.", "series_in_HSE06": {"hydrostatic_pressure": {"volume_change_%": [-1.5, 0.0, 1.5], "pressure_GPa": [2.26, 0.0, -2.11], "band_gap_eV": [1.804, 1.819, 1.834], "charge_+2": {"change_in_formation_energy_meV": [390, 0, -378], "the_same_at_the_conduction_band_meV": [360, 0, -348], "mean_distance_from_Si_to_its_4_nearest_As_Å": [2.265, 2.275, 2.284]}, "charge_+1": {"change_in_formation_energy_meV": [371, 0, -359], "the_same_at_the_conduction_band_meV": [356, 0, -344], "mean_distance_from_Si_to_its_4_nearest_As_Å": [2.271, 2.28, 2.29]}, "charge_0": {"change_in_formation_energy_meV": [354, 0, -345], "mean_distance_from_Si_to_its_4_nearest_As_Å": [2.32, 2.332, 2.343]}, "(+2/+1)_above_the_valence_band_eV": [1.411, 1.43, 1.449], "(+1/0)_above_the_valence_band_eV": [1.442, 1.459, 1.472]}, "biaxial_strain_on_(0 0 1)_unless_another_is_named": {"strain_%": [-2.0, -1.0, 0.0, 1.0, 2.0], "stress_GPa": [-7.17, -3.45, 0.0, 3.2, 6.18], "volume_change_per_unit_strain": 1.52, "band_gap_eV": [1.547, 1.685, 1.819, 1.603, 1.396], "rise_of_the_valence_top_beyond_its_mean_slope_meV": [111, 53, 0, 99, 195], "what_spin–orbit_coupling_would_add_to_that_rise_meV": [-2, -1, 0, -33, -47], "charge_+2": {"plane": ["(1 0 0)", "(1 0 0)", null, "(0 0 1)", "(0 0 1)"], "change_in_formation_energy_meV": [998, 491, 0, -191, -383], "the_same_at_the_conduction_band_meV": [453, 223, 0, -624, -1229], "mean_distance_from_Si_to_its_4_nearest_As_Å": [2.257, 2.266, 2.275, 2.285, 2.295]}, "charge_+1": {"plane": ["(0 1 0)", "(0 1 0)", null, "(0 0 1)", "(0 0 1)"], "change_in_formation_energy_meV": [760, 382, 0, -300, -648], "the_same_at_the_conduction_band_meV": [488, 247, 0, -517, -1071], "mean_distance_from_Si_to_its_4_nearest_As_Å": [2.262, 2.271, 2.28, 2.288, 2.295]}, "charge_0": {"plane": ["(0 0 1)", "(0 0 1)", null, "(0 1 0)", "(0 1 0)"], "change_in_formation_energy_meV": [535, 273, 0, -395, -792], "mean_distance_from_Si_to_its_4_nearest_As_Å": [2.309, 2.32, 2.332, 2.343, 2.353]}, "(+2/+1)_above_the_valence_band_eV": [1.192, 1.321, 1.43, 1.321, 1.165], "(+1/0)_above_the_valence_band_eV": [1.234, 1.35, 1.459, 1.364, 1.315]}, "uniaxial_stress_along_[1 1 0]_unless_another_is_named": {"strain_%": [-1.0, 0.0, 1.0], "stress_GPa": [-3.36, 0.0, 3.17], "volume_change_per_unit_strain": 0.75, "band_gap_eV": [1.709, 1.819, 1.705], "rise_of_the_valence_top_beyond_its_mean_slope_meV": [70, 0, 48], "what_spin–orbit_coupling_would_add_to_that_rise_meV": [-26, 0, -14], "charge_+2": {"direction": ["[0 1 1]", null, "[0 1 -1]"], "change_in_formation_energy_meV": [320, 0, -99], "the_same_at_the_conduction_band_meV": [100, 0, -327], "mean_distance_from_Si_to_its_4_nearest_As_Å": [2.271, 2.275, 2.28]}, "charge_+1": {"direction": ["[1 0 -1]", null, "[1 0 1]"], "change_in_formation_energy_meV": [199, 0, -160], "the_same_at_the_conduction_band_meV": [88, 0, -274], "mean_distance_from_Si_to_its_4_nearest_As_Å": [2.277, 2.28, 2.285]}, "charge_0": {"direction": ["[1 1 0]", null, "[1 -1 0]"], "change_in_formation_energy_meV": [73, 0, -203], "mean_distance_from_Si_to_its_4_nearest_As_Å": [2.326, 2.332, 2.337]}, "(+2/+1)_above_the_valence_band_eV": [1.308, 1.43, 1.369], "(+1/0)_above_the_valence_band_eV": [1.333, 1.459, 1.415]}}, "run_times": ["HSE06 relaxation and search for lower states of the perfect supercell, in the DFT code (256 atoms): 41 s on one H200.", "HSE06 relaxation and search for lower states, in the DFT code, 3 runs (256 atoms): 55 to 62 s each on one H100.", "HSE06 relaxations and searches for lower states under strain of the perfect supercell, in the DFT code, 4 runs (256 atoms): 72 to 138 s each on one H200.", "HSE06 relaxations and searches for lower states under strain of the perfect supercell, in the DFT code, 6 runs (256 atoms): 83 to 147 s each on one H100.", "HSE06 relaxations and searches for lower states under strain, in the DFT code, 3 runs (256 atoms): 319 to 396 s each on one H100.", "DD-r²SCAN relaxation and search for lower states of the perfect supercell, in the DFT code (256 atoms): 54 s on one H200.", "DD-r²SCAN relaxation and search for lower states, in the DFT code, 3 runs (256 atoms): 68 to 90 s each on one H100.", "r²SCAN relaxation and search for lower states of the perfect supercell, in the DFT code (256 atoms): 276 s on 16 vCPUs (AMD EPYC).", "r²SCAN relaxation and search for lower states, in the DFT code, 3 runs (256 atoms): 317 to 731 s each on 16 vCPUs (AMD EPYC 9755, Intel Xeon 6975P-C)."]}